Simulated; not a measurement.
{"material": "P3₁21 Te(10-10) on C2/m MgV₂O₆(001)", "family": "junctions of semiconductors and insulators", "design": {"substrate": "MgV2O6", "film": "Te", "fit": 1}, "method": "One abrupt interface between two stoichiometric slabs in vacuum, at 0 K, with the film strained to the substrate. Indices are on the axes of each space group's standard setting. Each crystal was relaxed beforehand in r²SCAN+rVV10 in VASP. The learned potential PET-MAD ranked its faces and endings, and with D3 chose the arrangement, and but for magnetic metals and some other magnets set the film's thinning and inner displacements and each slab's far face, which DFT holds as they are. r²SCAN+rVV10 in our DFT code (PAW, 480 eV, dipole correction) relaxed up to 6 Å on each side of the interface, and the same atoms of each slab alone, for up to three pairs of endings. The values are those of the pair with the highest work of separation less the cost of its two cuts, which is the potential's less what the bare slabs gain in DFT. Band edges are those of the unstrained bulk crystals in HSE06, plus any spin–orbit shift from r²SCAN in VASP, lined up by the atoms' potentials in each slab's middle, and followed to the interface along any field there.", "check_against_measurements": {"summary": "The valence offsets were compared with published measurements on 103 pairs, whatever face was measured, and the conduction offsets on 40, many of them derived from measured gaps. They were 0.91 and 0.93 eV off (root mean square). Half of the valence offsets were within 0.38 eV, but 19 missed by over 1 eV, and the worst by 3.9 eV. Sorted afterwards, those with a face that is said to be made neutral by a partly filled plane, or with a warning of a field, did no better than predicting no change, and those with a gap of over 6 eV were about 1.2 eV off. The work and the dipole are unchecked. About a fifth of the library was added after this comparison: most of its magnets, ordered alloys and semimetals, every crystal of over 24 atoms, and those with Pr, Nd or a noble gas.", "properties": {"valence offset": {"bar": "missed, with a mean error in a change of 0.92 eV, against a bar of 0.35 and 1.76 for predicting no change", "least_change_taken_as_resolved": "0.95 eV"}, "conduction offset": {"bar": "missed, with a mean error in a change of 0.70 eV, against a bar of 0.35 and 1.42 for predicting no change", "least_change_taken_as_resolved": "0.95 eV"}}}, "known_limit": "Our DFT code often warns that a k-mesh, which is shifted off Γ, lacks the crystal's symmetry. For 107 bulk crystals with that warning, the HSE06 gaps were within 0.1 eV of VASP's. Its effect on the slabs is untested.", "warnings": ["Nothing tests how far the two crystals would react in time, or whether this interface could be grown. Other faces, endings or oxygen contents can give very different values."], "substrate": {"formula": "MgV2O6", "space_group": "C2/m", "lattice_lengths_A": [9.242, 3.469, 6.634], "face": "(001)", "cells_in_the_ending": 1, "outer_planes_before_relaxing": "O, V at 0.5 Å, O at 0.9 Å, O at 2.0 Å", "on_the_relaxed_bare_face": "each element's outermost atom lies at a depth of 0.0 Å for O, 0.6 Å for V and 2.8 Å for Mg", "hse06_gap_eV": 3.98, "r2scan_rvv10_gap_without_spin_orbit_coupling_eV": 2.85, "spin_orbit_coupling_included": false, "bare_ionisation_energy_eV": 8.02, "bare_electron_affinity_eV": 4.04}, "film": {"formula": "Te", "space_group": "P3_121", "lattice_lengths_A": [4.467, 4.467, 5.95], "face": "(10-10)", "cells_in_the_ending": 1, "outer_planes_before_relaxing": "Te, Te at 1.0 Å, Te at 2.1 Å", "note": "The lattice lengths are the unstrained crystal's, and the bare levels the strained film's.", "hse06_gap_eV": 0.41, "r2scan_rvv10_gap_without_spin_orbit_coupling_eV": 0.34, "spin_orbit_coupling_included": true, "bare_ionisation_energy_eV": 4.74, "bare_electron_affinity_eV": 4.33}, "fit": "4 cells of Te(10-10) on 7 of MgV₂O₆(001), with [1-210] along [100], in 112.2 Å² and 261 atoms; the film is strained by +3.5% and +2.0% in the plane and −2.8% along its normal", "values": {"valence_offset_eV": 3.2, "conduction_offset_eV": -0.37, "work_of_separation_J_per_m2": 0.26, "shortest_distance_across_A": 3.29, "interface_dipole_eV": -0.07, "alignment": "straddling (type I), with the lower conduction edge in Te and the higher valence edge in Te"}, "standard_errors": {}, "definitions": {"valence_offset_eV": "The film's valence edge less the substrate's.", "conduction_offset_eV": "The film's conduction edge less the substrate's.", "work_of_separation_J_per_m2": "The energy to part the interface into two relaxed slabs, with the film still strained.", "shortest_distance_across_A": "The shortest distance between an atom of the substrate and one of the film.", "interface_dipole_eV": "How far joining raises the film's levels against the substrate's, from where a common vacuum level puts them."}, "search": ["the learned potential PET-MAD, with D3's dispersion, relaxed 32 placings, and has a work of separation of 0.27 J/m² for this one", "MgV₂O₆ ends, before relaxing and in one cell of its face, in O, V at 0.5 Å, O at 0.9 Å, O at 2.0 Å", "Te ends, before relaxing and in one cell of its face, in Te, Te at 1.0 Å, Te at 2.1 Å", "Te is chiral, and the search may have laid it in either hand"], "other_endings": [], "bonding": "shortest distance across 3.29 Å (Te–O, the film's atom first); contacts within 1.17 times their covalent radii and 0.7 Å of both atoms' shortest: none", "structure": {"cell_A": [[0.0, 9.242, 0.0], [-12.141, 4.621, 0.0], [0.0, 0.0, 56.0]], "symbols": "O V O O Mg O O V O O V O O Mg O O V O O V O O Mg O O V O O V O O Mg O O V O O V O O Mg O O V O O V O O Mg O O V O O V O O Mg O O V O O V O O Mg O O V O O V O O Mg O O V O O V O O Mg O O V O O V O O Mg O O V O O V O O Mg O O V O O V O O Mg O O V O O V O O Mg O O V O O V O O Mg O O V O O V O O Mg O O V O O V O O Mg O O V O O V O O Mg O O V O O V O O Mg O O V O O V O O Mg O O V O O V O O Mg O O V O Te Te Te Te Te Te Te Te Te Te Te Te Te Te Te Te Te Te Te Te Te Te Te Te Te Te Te Te Te Te Te Te Te Te Te Te Te Te Te Te Te Te Te Te Te Te Te Te Te Te Te Te Te Te Te Te Te Te Te Te Te Te Te Te Te Te Te Te Te Te Te Te", "substrate_atoms": 189, "positions_from_the_learned_potential_A": [[-8.67, 10.29, 7.56], [-6.93, 10.53, 8.21], [-6.93, 2.84, 8.69], [-6.93, 9.61, 9.61], [-6.94, 3.94, 10.37], [-8.67, 12.05, 11.08], [-8.67, 9.6, 12.12], [-8.67, 11.22, 12.52], [-6.94, 11.47, 13.07], [-8.67, 3.66, 13.82], [-6.94, 3.93, 14.35], [-8.67, 10.18, 14.75], [-6.94, 3.1, 15.81], [-8.67, 11.2, 16.48], [-6.94, 10.07, 17.15], [-8.67, 12.23, 18.22], [-8.67, 4.62, 18.61], [-8.67, 9.5, 19.14], [-6.94, 10.94, 19.89], [-8.67, 11.2, 20.43], [-8.67, 3.57, 20.85], [-8.67, 10.36, 21.88], [-10.41, 9.25, 22.55], [-6.93, 3.54, 23.33], [-6.94, 10.31, 24.27], [-6.93, 11.87, 24.73], [-8.66, 12.12, 25.38], [-6.94, 5.67, 7.56], [-5.2, 5.91, 8.21], [-5.2, 7.46, 8.69], [-5.2, 4.99, 9.61], [-5.21, 8.56, 10.37], [-6.94, 7.42, 11.08], [-6.94, 4.98, 12.12], [-6.94, 6.6, 12.52], [-5.2, 6.85, 13.07], [-6.94, 8.28, 13.82], [-5.2, 8.55, 14.35], [-6.94, 5.56, 14.75], [-5.2, 7.72, 15.81], [-6.94, 6.58, 16.48], [-5.2, 5.45, 17.15], [-6.94, 7.61, 18.22], [-6.94, 9.24, 18.61], [-6.94, 4.88, 19.14], [-5.2, 6.32, 19.89], [-6.94, 6.57, 20.43], [-6.94, 8.19, 20.84], [-6.94, 5.74, 21.88], [-8.67, 4.63, 22.57], [-5.21, 8.18, 23.32], [-5.2, 5.71, 24.27], [-5.21, 7.27, 24.72], [-6.93, 7.5, 25.38], [-5.2, 10.29, 7.56], [-3.47, 10.53, 8.21], [-3.46, 2.84, 8.69], [-3.47, 9.61, 9.61], [-3.47, 3.94, 10.37], [-5.2, 2.8, 11.08], [-5.2, 9.6, 12.12], [-5.2, 11.22, 12.52], [-3.47, 2.22, 13.07], [-5.2, 3.66, 13.82], [-3.47, 3.93, 14.35], [-5.2, 10.18, 14.75], [-3.47, 3.1, 15.81], [-5.2, 11.2, 16.48], [-3.47, 10.07, 17.15], [-5.2, 2.99, 18.22], [-5.2, 4.62, 18.61], [-5.2, 9.5, 19.14], [-3.47, 1.7, 19.89], [-5.2, 11.2, 20.43], [-5.2, 3.57, 20.84], [-5.2, 10.37, 21.88], [-6.94, 9.25, 22.55], [-3.48, 3.56, 23.36], [-3.46, 10.32, 24.27], [-3.47, 2.64, 24.74], [-5.22, 2.86, 25.4], [-3.47, 5.67, 7.56], [-1.73, 5.91, 8.21], [-1.73, 7.46, 8.69], [-1.73, 4.99, 9.61], [-1.74, 8.56, 10.37], [-3.47, 7.42, 11.08], [-3.47, 4.98, 12.12], [-3.47, 6.6, 12.52], [-1.73, 6.85, 13.07], [-3.47, 8.28, 13.82], [-1.73, 8.55, 14.35], [-3.47, 5.56, 14.75], [-1.73, 7.72, 15.81], [-3.47, 6.58, 16.48], [-1.73, 5.45, 17.15], [-3.47, 7.61, 18.22], [-3.47, 9.24, 18.61], [-3.47, 4.88, 19.14], [-1.73, 6.32, 19.89], [-3.47, 6.57, 20.43], [-3.47, 8.19, 20.84], [-3.47, 5.74, 21.88], [-5.21, 4.63, 22.56], [-1.71, 8.16, 23.33], [-1.73, 5.7, 24.28], [-1.72, 7.26, 24.73], [-3.46, 7.51, 25.36], [-1.73, 1.05, 7.56], [-12.14, 5.91, 8.21], [-12.14, 7.46, 8.69], [-12.14, 4.99, 9.61], [-0.0, 3.94, 10.37], [-1.73, 2.8, 11.08], [-1.73, 9.6, 12.12], [-1.73, 1.97, 12.52], [-12.14, 6.85, 13.07], [-1.73, 3.66, 13.82], [-12.14, 8.55, 14.35], [-1.73, 0.94, 14.75], [-12.14, 7.72, 15.81], [-1.73, 1.96, 16.48], [-12.14, 5.45, 17.15], [-1.73, 2.99, 18.22], [-1.73, 4.62, 18.61], [-1.73, 9.5, 19.14], [-0.0, 1.7, 19.89], [-1.74, 1.95, 20.43], [-1.74, 3.57, 20.84], [-1.73, 1.12, 21.88], [-3.46, 9.25, 22.56], [-0.0, 3.55, 23.32], [-0.0, 1.08, 24.27], [-0.01, 2.65, 24.72], [-1.73, 2.88, 25.38], [-12.14, 10.29, 7.56], [-10.4, 10.53, 8.21], [-10.4, 12.08, 8.69], [-10.4, 9.61, 9.61], [-10.41, 13.18, 10.37], [-12.14, 12.05, 11.08], [-12.14, 9.6, 12.12], [-12.14, 11.22, 12.52], [-10.41, 11.47, 13.07], [-0.0, 8.28, 13.82], [-10.41, 13.17, 14.35], [-0.0, 5.56, 14.75], [-10.41, 12.34, 15.81], [-12.14, 11.2, 16.48], [-10.41, 10.07, 17.15], [-12.14, 12.23, 18.22], [-12.14, 13.86, 18.61], [-12.14, 9.5, 19.14], [-10.41, 10.94, 19.89], [-0.0, 6.58, 20.43], [-12.14, 12.82, 20.84], [-0.0, 5.75, 21.88], [-1.74, 4.63, 22.56], [-10.41, 12.81, 23.36], [-10.4, 10.33, 24.26], [-10.41, 11.89, 24.75], [-0.0, 7.49, 25.4], [-10.41, 5.67, 7.56], [-8.67, 5.91, 8.21], [-8.67, 7.46, 8.69], [-8.67, 4.99, 9.61], [-8.68, 8.56, 10.37], [-10.41, 7.42, 11.08], [-10.41, 4.98, 12.12], [-10.4, 6.6, 12.52], [-8.67, 6.85, 13.07], [-10.41, 8.28, 13.82], [-8.67, 8.55, 14.35], [-10.41, 5.56, 14.75], [-8.67, 7.72, 15.81], [-10.41, 6.58, 16.48], [-8.67, 5.45, 17.15], [-10.41, 7.61, 18.22], [-10.41, 9.24, 18.61], [-10.41, 4.88, 19.14], [-8.67, 6.32, 19.89], [-10.41, 6.57, 20.43], [-10.4, 8.19, 20.84], [-10.4, 5.74, 21.88], [-12.14, 4.63, 22.56], [-8.67, 8.16, 23.33], [-8.67, 5.7, 24.29], [-8.67, 7.26, 24.73], [-10.42, 7.51, 25.38], [-6.12, 3.07, 48.44], [-8.16, 10.66, 47.56], [-10.15, 12.41, 46.48], [-6.07, 10.1, 44.68], [-8.06, 3.71, 43.71], [-10.09, 10.08, 42.71], [-6.06, 3.16, 40.95], [-8.06, 10.64, 39.95], [-10.09, 12.39, 38.95], [-6.06, 10.09, 37.19], [-8.06, 3.71, 36.19], [-10.09, 10.08, 35.19], [-6.06, 3.16, 33.43], [-8.06, 10.64, 32.44], [-10.06, 12.42, 31.46], [-5.95, 10.08, 29.67], [-7.95, 3.6, 28.65], [-10.02, 10.05, 27.81], [-6.12, 7.69, 48.44], [-8.16, 6.04, 47.56], [-10.15, 7.79, 46.48], [-6.07, 5.48, 44.68], [-8.06, 8.33, 43.71], [-10.09, 5.46, 42.71], [-6.06, 7.78, 40.95], [-8.06, 6.02, 39.95], [-10.09, 7.77, 38.95], [-6.06, 5.47, 37.19], [-8.06, 8.33, 36.19], [-10.09, 5.46, 35.19], [-6.06, 7.78, 33.43], [-8.06, 6.02, 32.44], [-10.06, 7.78, 31.45], [-5.98, 5.42, 29.66], [-8.01, 8.34, 28.67], [-9.98, 5.2, 27.62], [-0.05, 3.07, 48.44], [-2.09, 1.42, 47.56], [-4.08, 3.17, 46.48], [-12.14, 5.48, 44.68], [-1.99, 3.71, 43.71], [-4.02, 10.08, 42.71], [-12.13, 7.78, 40.95], [-1.99, 1.4, 39.95], [-4.02, 3.15, 38.95], [-12.13, 5.47, 37.19], [-1.99, 3.71, 36.19], [-4.02, 10.08, 35.19], [-12.13, 7.78, 33.43], [-1.99, 1.4, 32.44], [-3.99, 3.17, 31.45], [-12.02, 5.38, 29.54], [-1.88, 3.69, 28.73], [-4.0, 9.87, 27.66], [-0.05, 7.69, 48.44], [-2.09, 6.04, 47.56], [-4.08, 7.79, 46.48], [-12.14, 10.1, 44.68], [-1.99, 8.33, 43.71], [-4.02, 5.46, 42.71], [-12.13, 12.4, 40.95], [-1.99, 6.02, 39.95], [-4.02, 7.77, 38.95], [-12.13, 10.09, 37.19], [-1.99, 8.33, 36.19], [-4.02, 5.46, 35.19], [-12.13, 12.4, 33.43], [-1.99, 6.02, 32.44], [-3.99, 7.79, 31.46], [-12.05, 10.11, 29.76], [-1.94, 8.24, 28.58], [-3.89, 5.34, 27.77]], "relaxed_positions_A": [[-8.67, 10.29, 7.56], [-6.93, 10.53, 8.21], [-6.93, 2.84, 8.69], [-6.93, 9.61, 9.61], [-6.94, 3.94, 10.37], [-8.67, 12.05, 11.08], [-8.67, 9.6, 12.12], [-8.67, 11.22, 12.52], [-6.94, 11.47, 13.07], [-8.67, 3.66, 13.82], [-6.94, 3.93, 14.35], [-8.67, 10.18, 14.75], [-6.94, 3.1, 15.81], [-8.67, 11.2, 16.48], [-6.94, 10.07, 17.15], [-8.67, 12.23, 18.22], [-8.67, 4.62, 18.61], [-8.67, 9.5, 19.14], [-6.94, 10.94, 19.89], [-8.67, 11.2, 20.43], [-8.67, 3.58, 20.84], [-8.67, 10.36, 21.88], [-10.41, 9.24, 22.57], [-6.93, 3.53, 23.31], [-6.94, 10.31, 24.26], [-6.93, 11.87, 24.72], [-8.65, 12.12, 25.35], [-6.94, 5.67, 7.56], [-5.2, 5.91, 8.21], [-5.2, 7.46, 8.69], [-5.2, 4.99, 9.61], [-5.21, 8.56, 10.37], [-6.94, 7.42, 11.08], [-6.94, 4.98, 12.12], [-6.94, 6.6, 12.52], [-5.2, 6.85, 13.07], [-6.94, 8.28, 13.82], [-5.2, 8.55, 14.35], [-6.94, 5.56, 14.75], [-5.2, 7.72, 15.81], [-6.94, 6.58, 16.48], [-5.2, 5.45, 17.15], [-6.94, 7.61, 18.22], [-6.94, 9.24, 18.61], [-6.94, 4.88, 19.14], [-5.2, 6.32, 19.89], [-6.94, 6.58, 20.43], [-6.94, 8.2, 20.84], [-6.94, 5.75, 21.88], [-8.67, 4.61, 22.58], [-5.21, 8.16, 23.3], [-5.21, 5.71, 24.26], [-5.21, 7.27, 24.71], [-6.93, 7.52, 25.36], [-5.2, 10.29, 7.56], [-3.47, 10.53, 8.21], [-3.46, 2.84, 8.69], [-3.47, 9.61, 9.61], [-3.47, 3.94, 10.37], [-5.2, 2.8, 11.08], [-5.2, 9.6, 12.12], [-5.2, 11.22, 12.52], [-3.47, 2.22, 13.07], [-5.2, 3.66, 13.82], [-3.47, 3.93, 14.35], [-5.2, 10.18, 14.75], [-3.47, 3.1, 15.81], [-5.2, 11.2, 16.48], [-3.47, 10.07, 17.15], [-5.2, 2.99, 18.22], [-5.2, 4.62, 18.61], [-5.2, 9.5, 19.14], [-3.47, 1.7, 19.89], [-5.2, 11.2, 20.43], [-5.2, 3.58, 20.84], [-5.2, 10.37, 21.88], [-6.94, 9.24, 22.56], [-3.48, 3.55, 23.34], [-3.46, 10.33, 24.26], [-3.47, 2.64, 24.74], [-5.22, 2.87, 25.37], [-3.47, 5.67, 7.56], [-1.73, 5.91, 8.21], [-1.73, 7.46, 8.69], [-1.73, 4.99, 9.61], [-1.74, 8.56, 10.37], [-3.47, 7.42, 11.08], [-3.47, 4.98, 12.12], [-3.47, 6.6, 12.52], [-1.73, 6.85, 13.07], [-3.47, 8.28, 13.82], [-1.73, 8.55, 14.35], [-3.47, 5.56, 14.75], [-1.73, 7.72, 15.81], [-3.47, 6.58, 16.48], [-1.73, 5.45, 17.15], [-3.47, 7.61, 18.22], [-3.47, 9.24, 18.61], [-3.47, 4.88, 19.14], [-1.73, 6.32, 19.89], [-3.47, 6.58, 20.43], [-3.47, 8.2, 20.84], [-3.47, 5.74, 21.88], [-5.21, 4.61, 22.57], [-1.71, 8.15, 23.31], [-1.73, 5.69, 24.28], [-1.72, 7.26, 24.73], [-3.46, 7.52, 25.33], [-1.73, 1.05, 7.56], [-12.14, 5.91, 8.21], [-12.14, 7.46, 8.69], [-12.14, 4.99, 9.61], [-0.0, 3.94, 10.37], [-1.73, 2.8, 11.08], [-1.73, 9.6, 12.12], [-1.73, 1.97, 12.52], [-12.14, 6.85, 13.07], [-1.73, 3.66, 13.82], [-12.14, 8.55, 14.35], [-1.73, 0.94, 14.75], [-12.14, 7.72, 15.81], [-1.73, 1.96, 16.48], [-12.14, 5.45, 17.15], [-1.73, 2.99, 18.22], [-1.73, 4.62, 18.61], [-1.73, 9.5, 19.14], [0.0, 1.7, 19.89], [-1.73, 1.96, 20.43], [-1.74, 3.58, 20.84], [-1.73, 1.12, 21.88], [-3.46, 9.23, 22.57], [-0.01, 3.54, 23.3], [-0.01, 1.08, 24.27], [-0.01, 2.65, 24.72], [-1.74, 2.89, 25.36], [-12.14, 10.29, 7.56], [-10.4, 10.53, 8.21], [-10.4, 12.08, 8.69], [-10.4, 9.61, 9.61], [-10.41, 13.18, 10.37], [-12.14, 12.05, 11.08], [-12.14, 9.6, 12.12], [-12.14, 11.22, 12.52], [-10.41, 11.47, 13.07], [0.0, 8.28, 13.82], [-10.41, 13.17, 14.35], [0.0, 5.56, 14.75], [-10.41, 12.34, 15.81], [-12.14, 11.2, 16.48], [-10.41, 10.07, 17.15], [-12.14, 12.23, 18.22], [-12.14, 13.86, 18.61], [-12.14, 9.5, 19.14], [-10.41, 10.94, 19.89], [-0.0, 6.58, 20.43], [-12.14, 12.82, 20.84], [-0.0, 5.75, 21.88], [-1.74, 4.62, 22.58], [-10.41, 12.8, 23.34], [-10.41, 10.34, 24.26], [-10.41, 11.89, 24.74], [0.0, 7.5, 25.38], [-10.41, 5.67, 7.56], [-8.67, 5.91, 8.21], [-8.67, 7.46, 8.69], [-8.67, 4.99, 9.61], [-8.68, 8.56, 10.37], [-10.41, 7.42, 11.08], [-10.41, 4.98, 12.12], [-10.4, 6.6, 12.52], [-8.67, 6.85, 13.07], [-10.41, 8.28, 13.82], [-8.67, 8.55, 14.35], [-10.41, 5.56, 14.75], [-8.67, 7.72, 15.81], [-10.41, 6.58, 16.48], [-8.67, 5.45, 17.15], [-10.41, 7.61, 18.22], [-10.41, 9.24, 18.61], [-10.41, 4.88, 19.14], [-8.67, 6.32, 19.89], [-10.41, 6.58, 20.43], [-10.41, 8.2, 20.84], [-10.4, 5.75, 21.88], [-12.14, 4.61, 22.58], [-8.67, 8.16, 23.32], [-8.67, 5.71, 24.28], [-8.67, 7.27, 24.73], [-10.42, 7.52, 25.35], [-6.11, 3.04, 48.43], [-8.15, 10.63, 47.55], [-10.14, 12.38, 46.47], [-6.06, 10.07, 44.67], [-8.06, 3.67, 43.7], [-10.09, 10.05, 42.7], [-6.05, 3.13, 40.94], [-8.06, 10.6, 39.94], [-10.09, 12.36, 38.94], [-6.05, 10.06, 37.18], [-8.06, 3.67, 36.18], [-10.09, 10.05, 35.18], [-6.05, 3.13, 33.42], [-8.06, 10.6, 32.42], [-10.05, 12.38, 31.44], [-5.97, 10.05, 29.69], [-7.94, 3.56, 28.66], [-10.03, 10.07, 27.82], [-6.11, 7.66, 48.43], [-8.15, 6.01, 47.55], [-10.14, 7.75, 46.47], [-6.06, 5.45, 44.67], [-8.06, 8.29, 43.7], [-10.09, 5.42, 42.7], [-6.05, 7.75, 40.94], [-8.06, 5.98, 39.94], [-10.09, 7.74, 38.94], [-6.05, 5.44, 37.18], [-8.06, 8.29, 36.18], [-10.09, 5.42, 35.18], [-6.05, 7.75, 33.42], [-8.06, 5.98, 32.42], [-10.06, 7.74, 31.43], [-5.98, 5.39, 29.64], [-8.03, 8.34, 28.65], [-9.97, 5.15, 27.59], [-0.04, 3.04, 48.43], [-2.08, 1.38, 47.55], [-4.07, 3.13, 46.47], [-12.13, 5.45, 44.67], [-1.99, 3.67, 43.7], [-4.02, 10.05, 42.7], [-12.12, 7.75, 40.94], [-1.99, 1.36, 39.94], [-4.02, 3.11, 38.94], [-12.12, 5.44, 37.18], [-1.99, 3.67, 36.18], [-4.02, 10.05, 35.18], [-12.12, 7.75, 33.42], [-1.99, 1.36, 32.42], [-3.98, 3.12, 31.43], [-12.02, 5.35, 29.51], [-1.86, 3.67, 28.73], [-4.03, 9.88, 27.66], [-0.04, 7.66, 48.43], [-2.08, 6.01, 47.55], [-4.07, 7.75, 46.47], [-12.13, 10.07, 44.67], [-1.99, 8.29, 43.7], [-4.02, 5.42, 42.7], [-12.12, 12.37, 40.94], [-1.99, 5.98, 39.94], [-4.02, 7.74, 38.94], [-12.12, 10.06, 37.18], [-1.99, 8.29, 36.18], [-4.02, 5.42, 35.18], [-12.12, 12.37, 33.42], [-1.99, 5.98, 32.42], [-3.99, 7.75, 31.44], [-12.06, 10.1, 29.78], [-1.96, 8.23, 28.56], [-3.88, 5.32, 27.76]], "largest_force_eV_per_A": 0.078}, "run_times": ["structure search with the learned potential PET-MAD and D3 (261 atoms): 981 s on 16 vCPUs (AMD EPYC).", "r²SCAN+rVV10 potentials and edges of a bulk crystal in our DFT code, 2 runs (3 to 9 atoms): 4 to 6 s each on 16 vCPUs (AMD EPYC).", "HSE06 band edges of a bulk crystal in our DFT code, 2 runs (3 to 9 atoms): 7 to 11 s each on 16 vCPUs (AMD EPYC, Intel Xeon).", "r²SCAN+rVV10 relaxation of a slab in our DFT code, 3 runs (72 to 261 atoms): 120 to 2,055 s each on 16 vCPUs (Intel Xeon).", "r²SCAN+rVV10 single point of a slab in our DFT code (261 atoms): 571 s on 60 vCPUs (Intel Xeon).", "r²SCAN+rVV10 single point of a slab in our DFT code, 2 runs (72 to 189 atoms): 110 to 116 s each on 16 vCPUs (Intel Xeon)."]}